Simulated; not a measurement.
{"series": "Adsorption of OHx on Si₀.₅Ge₀.₅(100)-(2×1), with one H on each dimer atom", "what_changes": "the number of H", "about": "These values are gathered from the members' own records, and the series may have further members that aren't given here. A pair of members is compared in the methods that have both. The methods disagree on it if two put it in opposite orders, each by more than any stated margin, and it's otherwise too close to tell if one is within that margin. Signs are counted likewise. A percentage is null where the mean size is within the margin. Agreement between methods doesn't show that they're right.", "quantities": [{"quantity": "adsorption energy, in eV", "methods_and_checks": ["Plane-wave PAW DFT, with one adsorbate in a periodic slab's cell. A learned potential proposed the poses, r²SCAN+rVV10 relaxed the best, and the other functionals took its lowest structure, which they relaxed again on metals and left as it was elsewhere, so another form may be lower in them. Each value is for the lowest structure found in which the adsorbate stays whole, counted from the clean slab and the free adsorbate, and is negative for binding. A member that reacted in every start, or in effect in its lowest structure, is missing. Reactions weren't searched for and no barrier was calculated, so a member with no remark on a lower product may be only metastable too. Members can also differ in their cell, as each one's coverage shows, and unlike surfaces in their slab's thickness and in how fully they're ended."], "members": [{"member": "O", "note": "0.8 per nm²; O bonded to the surface's Si at 1.64 Å, with 1 Si–Si bond of the slab opened; its class is unchecked against measurements", "r²SCAN+rVV10": -6.43, "rev-vdW-DF2": -6.52, "RPBE-D3": -6.0, "HSE06-D3": -6.18, "ωB97M-V": -6.48}, {"member": "OH", "note": "0.8 per nm²; O bonded to the surface's Si at 1.65 Å, with 1 Ge–Si bond of the slab opened; its class is unchecked against measurements", "r²SCAN+rVV10": -2.76, "rev-vdW-DF2": -2.88, "RPBE-D3": -2.69, "HSE06-D3": -2.69, "ωB97M-V": -2.77}, {"member": "H2O", "note": "0.8 per nm²; no bond to the surface; its class is unchecked against measurements", "r²SCAN+rVV10": -0.26, "rev-vdW-DF2": -0.22, "RPBE-D3": -0.2, "HSE06-D3": -0.24, "ωB97M-V": -0.27}], "agreement": {"margin": 0.05, "all methods": {"on_each_member's_sign": {"agree": 3, "disagree": 0}, "on_each_pair's_order": {"agree": 3, "disagree": 0}}, "rev-vdW-DF2 against r²SCAN+rVV10": {"on_each_member's_sign": {"agree": 3, "disagree": 0}, "on_each_pair's_order": {"agree": 3, "disagree": 0}, "mean_difference": -0.0567, "mean_absolute_difference_as_percent_of_the_mean_size": 2.6, "mean_absolute_difference_in_changes_between_members_as_percent_of_their_mean_size": 2.6}, "RPBE-D3 against r²SCAN+rVV10": {"on_each_member's_sign": {"agree": 3, "disagree": 0}, "on_each_pair's_order": {"agree": 3, "disagree": 0}, "mean_difference": 0.187, "mean_absolute_difference_as_percent_of_the_mean_size": 5.9, "mean_absolute_difference_in_changes_between_members_as_percent_of_their_mean_size": 6.0}, "HSE06-D3 against r²SCAN+rVV10": {"on_each_member's_sign": {"agree": 3, "disagree": 0}, "on_each_pair's_order": {"agree": 3, "disagree": 0}, "mean_difference": 0.113, "mean_absolute_difference_as_percent_of_the_mean_size": 3.6, "mean_absolute_difference_in_changes_between_members_as_percent_of_their_mean_size": 3.7}, "ωB97M-V against r²SCAN+rVV10": {"on_each_member's_sign": {"agree": 3, "disagree": 0}, "on_each_pair's_order": {"agree": 3, "disagree": 0}, "mean_difference": -0.0233, "mean_absolute_difference_as_percent_of_the_mean_size": 0.7, "mean_absolute_difference_in_changes_between_members_as_percent_of_their_mean_size": 0.6}}}]}